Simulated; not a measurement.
{"formula": "V3MoSe8", "space_group": "Pm", "property": "magnetic ground state among collinear orders", "method": {"name": "r²SCAN+rVV10", "program": "dft", "known_error": "On metals of V to Ni other than oxides and halides in our tests, it told rightly whether a magnet has a net moment or is an antiferromagnet in 82 of 96, made strong magnets' net moments 14% too large on average, and gave moments to 13 of 22 that have no magnetic order. Its competing phases and elements may have used any of our builds. Put on one zero, their energies agreed within 0.13 meV per atom in nine of ten, but about one magnetic run in fifty ended in another state."}, "notes": ["The moments are spins alone, and a site's is that within a sphere whose radius is about 0.4 of its atom's shortest bond.", "A label such as V1 counts that element's sites, in the structure's order.", "Moments that are too large can reverse the polarisation's sign, as they do in iron.", "In our tests, without rVV10, r²SCAN made most magnetic metals' net moments too large, a few by over half. A weak moment can be several times too large, and even a large one may not be real.", "Without a U, r²SCAN+rVV10 can turn an insulating sulfide or selenide with moments into a metal, as r²SCAN did GaV₄S₈ in our tests, though most such metals had no gap in HSE06 either."], "caution": "Some of these results are doubtful; see the notes after them.", "values": {"magnetic_order": "ferromagnetic", "kind_of_order_is_decided_in_this_method": false, "net_moment_μB_per_formula_unit": 2.77, "magnetisation_T": 0.13, "site_moments_μB": {"V1": 1.04, "V2": 0.75, "V3": 1.04, "Mo": 0.03, "Se1": -0.1, "Se2": -0.09, "Se5": -0.05, "Se6": -0.05, "Se7": -0.1, "Se8": -0.09}, "spin_polarisation_at_fermi_level_percent": -12, "list_of_orders": [{"order": "parallel spins", "energy_meV_per_magnetic_atom": 0}, {"order": "spins opposed in none of the V1–V2 pairs at 6.64 Å and half of the V2–V3 pairs at 6.66 Å", "energy_meV_per_magnetic_atom": 0.1}, {"order": "spins opposed in all of the V1–V2 pairs at 6.64 Å and half of the V2–V3 pairs at 6.66 Å", "energy_meV_per_magnetic_atom": 0.1}, {"order": "spins opposed in all of the Mo–V2 pairs at 3.29 Å, all of the V1–V2 pairs at 6.64 Å and all of the V2–V3 pairs at 6.66 Å (0.3 μB on Mo)", "energy_meV_per_magnetic_atom": 29}]}, "structure": {"cell": {"a": 5.782, "b": 3.322, "c": 12.896, "beta": 98.65}, "sites": [["V", "1a", 0, 0, 0], ["V", "1a", 0.4941, 0, 0.499], ["V", "1b", 0.4999, 0.5, 0.9998], ["Mo", "1b", 0.0028, 0.5, 0.4991], ["Se", "1a", 0.2912, 0, 0.8755], ["Se", "1a", 0.3744, 0, 0.1236], ["Se", "1a", 0.7869, 0, 0.3726], ["Se", "1a", 0.8717, 0, 0.6255], ["Se", "1b", 0.2966, 0.5, 0.3727], ["Se", "1b", 0.3813, 0.5, 0.6251], ["Se", "1b", 0.7915, 0.5, 0.8758], ["Se", "1b", 0.8746, 0.5, 0.1239]], "relaxed_in": "r²SCAN+rVV10", "starting_structure": "a guess, made by putting other elements into another crystal's structure, and relaxing or resizing it with learned potentials"}, "ground_state": {"method": "r²SCAN+rVV10", "program": "dft", "energy_above_hull_meV_per_atom": 24}, "notes_on_the_results": {"notes": ["By their coarse meshes of k-points, the list's energies can be several meV off.", "The polarisation is averaged over about 0.1 eV, and is negative since it favours the minority spin.", "The magnetic order is undecided, since the lowest states are too close to rank with confidence. One of them has opposed spins and no net moment, and the values are for another.", "This is the lowest state found from 31 collinear starts. The list's distances and energies, per V, are from rougher runs with fewer k-points, on the structure relaxed from parallel spins. With the two compared states relaxed and with the full k-points, the best other state lies within 0.1 meV per V of it. The list leaves out further states, from +0.6 up."]}}